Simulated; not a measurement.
{"material": "C2/m CuAl(10-1) on R-3m RbTmO₂(10-14)", "family": "metals on semiconductors and insulators", "design": {"substrate": "RbTmO2", "film": "CuAl", "fit": 1}, "method": "One abrupt interface between two stoichiometric slabs in vacuum, at 0 K, with the film strained to the substrate. Indices are on the axes of each space group's standard setting. Each crystal was relaxed beforehand in r²SCAN+rVV10 in VASP. The learned potential PET-MAD ranked its faces and endings, and with D3 chose the arrangement, and but for magnetic metals and some other magnets set the film's thinning and inner displacements and each slab's far face, which DFT holds as they are. r²SCAN+rVV10 in our DFT code (PAW, 480 eV, dipole correction) relaxed up to 6 Å on each side of the interface, and the same atoms of each slab alone, for up to three pairs of endings. The values are those of the pair with the highest work of separation less the cost of its two cuts, which is the potential's less what the bare slabs gain in DFT. Band edges are those of the unstrained bulk crystals in HSE06, plus any spin–orbit shift from r²SCAN in VASP, lined up by the atoms' potentials in each slab's middle, and followed to the interface along any field there.", "check_against_measurements": {"summary": "The barriers were compared with published measurements on 249 pairs, whatever face was measured and with a pair's two barriers related by its measured gap, and were 0.45 eV off for electrons and 0.53 for holes (root mean square), with the largest misses on wide gaps. Their differences between two substrates under one metal beat predicting none, though for electrons only narrowly without the gaps of over 5 eV, but those between two metals on one substrate didn't: they were 0.44 eV off against 0.38, though 70% of those measured at 0.2 eV or more had the right sign. The works were compared with those of 62 pairs, mostly from liquid drops on ceramics or glass and then raised by 28% (the median by which the solid metals' calculated surface energies exceed their liquids' measured surface tensions), and were 0.76 J/m² too high on average, most of all on nitrides, SiC and diamond, and their differences were worse than predicting none (1.04 against 0.54 J/m²). The dipole is unchecked. Where two metals' barriers were calculated to differ by 0.65 eV or more, the measured difference was typically a third of that, so a ranking of metals is the calculation's, and may not hold in real contacts. The 25 electron barriers that were calculated at 0.6 eV or less, with 1.5 eV or more for holes, were 0.5 eV too low on average. About a fifth of the library was added after this comparison: most of its magnets, ordered alloys and semimetals, every crystal of over 24 atoms, and those with Pr, Nd or a noble gas. Eleven electron barriers with those metals, seven of them Cr's, were then 0.77 eV off, or 0.43 without Cr on BN, which was 2.2 eV too low. Three more were stopped unfinished.", "properties": {"electron barrier": {"bar": "missed, with an error in a change of substrate of 0.63 eV, against a bar of 0.40 and 1.31 for predicting no change", "least_change_taken_as_resolved": "0.65 eV"}, "hole barrier": {"bar": "missed, with an error in a change of substrate of 0.80 eV, against a bar of 0.40 and 1.71 for predicting no change", "least_change_taken_as_resolved": "0.8 eV"}}, "failed": {"a barrier's change between two metals on one substrate": "an error of 0.44 eV, against a bar of 0.40 and 0.38 for predicting no change", "work of separation": "an error in a change of 1.04 J/m², against a bar of 0.45 and 0.54 for predicting no change"}}, "known_limit": "Against measurements of liquid metals on crystals with a gap, this method's works of separation did worse than predicting no change. They are those of ideal, clean faces, and can be many times the measured ones, above all on diamond, SiC and nitrides. Where our DFT code holds a lanthanide's 4f shell in the core, it uses pslibrary's PAW files with an added f projector. That projector was set by agreement with VASP, so a repeat in VASP isn't wholly independent.", "warnings": ["The 4f electrons of Tm are held in the core, as for a trivalent atom, by pslibrary's PAW files with an added f projector that was set by agreement with VASP.", "Nothing tests how far the two crystals would react in time, or whether this interface could be grown. Other faces, endings or oxygen contents can give very different values."], "substrate": {"formula": "RbTmO2", "space_group": "R-3m", "lattice_lengths_A": [3.403, 3.403, 19.381], "face": "(10-14)", "cells_in_the_ending": 1, "outer_planes_before_relaxing": "RbTmO, O at 0.5 Å, RbTmO at 2.7 Å", "on_the_relaxed_bare_face": "each element's outermost atom lies at a depth of 0.0 Å for Rb, 0.3 Å for O and 0.5 Å for Tm", "hse06_gap_eV": 5.12, "r2scan_rvv10_gap_without_spin_orbit_coupling_eV": 4.12, "spin_orbit_coupling_included": true, "bare_ionisation_energy_eV": 4.72, "bare_electron_affinity_eV": -0.4}, "film": {"formula": "CuAl", "space_group": "C2/m", "lattice_lengths_A": [11.932, 4.062, 6.834], "face": "(10-1)", "cells_in_the_ending": 1, "outer_planes_before_relaxing": "Cu, Al at 0.3 Å, Cu₃Al at 1.1 Å, Al at 1.9 Å", "on_the_relaxed_bare_face": "each element's outermost atom lies at a depth of 0.0 Å for Cu and 0.3 Å for Al", "note": "The lattice lengths are the unstrained crystal's, and the bare levels the strained film's.", "bare_work_function_eV": 4.3}, "fit": "2 cells of CuAl(10-1) on 3 of RbTmO₂(10-14), with [010] along [3-2-1-1], in 77.2 Å² and 176 atoms; the film is strained by +2.1% and −5.0% in the plane and +1.2% along its normal", "values": {"electron_barrier_eV": 1.78, "hole_barrier_eV": 3.33, "work_of_separation_J_per_m2": 1.13, "shortest_distance_across_A": 1.83, "interface_dipole_eV": 2.92}, "standard_errors": {"work_of_separation_J_per_m2": 0.02, "electron_barrier_eV": 0.45, "hole_barrier_eV": 0.45, "interface_dipole_eV": 0.47, "shortest_distance_across_A": 0.02}, "definitions": {"electron_barrier_eV": "The substrate's conduction edge less the Fermi level.", "hole_barrier_eV": "The Fermi level less the substrate's valence edge.", "work_of_separation_J_per_m2": "The energy to part the interface into two relaxed slabs, with the film still strained.", "shortest_distance_across_A": "The shortest distance between an atom of the substrate and one of the film.", "interface_dipole_eV": "How far joining raises the film's levels against the substrate's, from where a common vacuum level puts them.", "standard_errors": "Rough allowances for tied endings, a field in a slab, charge in r²SCAN's bands or a semimetal's gap on the k-mesh. They aren't statistical, and leave out the method's own error."}, "search": ["the learned potential PET-MAD, with D3's dispersion, relaxed 48 placings of 3 pairs of endings, and has a work of separation of 1.26 J/m² for this one", "RbTmO₂ ends, before relaxing and in one cell of its face, in RbTmO, O at 0.5 Å, RbTmO at 2.7 Å", "CuAl ends, before relaxing and in one cell of its face, in Cu, Al at 0.3 Å, Cu₃Al at 1.1 Å, Al at 1.9 Å", "the potential has no spin, and was given Y in place of Tm"], "other_endings": ["in the same DFT with CuAl ending in Al, CuAl at 0.9 Å, Al at 1.3 Å, Cu₃Al at 2.1 Å, which ranks 0.00 J/m² behind: electron barrier 0.88 eV, hole barrier 4.24 eV, dipole +3.87 eV and work of separation 1.13 J/m², with a bare work function of 4.34 eV for CuAl and Al–O nearest across (its joined cell's furthest atom, of Al, moved 1.25 Å; less sure, for a field in a slab, a rearranged joined cell and a rearranged bare slab)", "in the same DFT with CuAl ending in CuAl, Al at 0.5 Å, Cu₃Al at 1.3 Å, Al at 2.1 Å, which ranks 0.01 J/m² behind: electron barrier 1.79 eV, hole barrier 3.33 eV, dipole +3.09 eV and work of separation 1.09 J/m², with a bare work function of 4.48 eV for CuAl and Al–O nearest across (its joined cell's furthest atom, of O, moved 0.82 Å)", "another pair of endings ties with the first, in this ranking or in the potential's alone, so its values could have come first"], "bonding": "shortest distance across 1.83 Å (Al–O, the film's atom first); contacts within 1.17 times their covalent radii and 0.7 Å of both atoms' shortest: Al–O 2.6 per nm² at 1.83–1.84 Å, Cu–Rb 10.4 per nm² at 2.95–4.07 Å, Cu–Tm 5.2 per nm² at 3.08–3.62 Å, Al–Rb 3.9 per nm² at 3.41–3.54 Å, Al–Tm 1.3 per nm² at 3.62 Å", "structure": {"cell_A": [[3.403, 7.562, 0.0], [-6.807, 7.562, 0.0], [0.0, 0.0, 48.0]], "symbols": "O Rb Tm O O Rb Tm O O Rb Tm O O Rb Tm O O Rb Tm O O Rb Tm O O Rb Tm O O Rb Tm O O Rb Tm O O Rb Tm O O Rb Tm O O Rb Tm O O Rb Tm O O Rb Tm O O Rb Tm O O Rb Tm O O Rb Tm O O Rb Tm O O Rb Tm O O Rb Tm O O Rb Tm O O Rb Tm O O Rb Tm O O Rb Tm O Al Al Cu Al Cu Cu Al Cu Al Cu Al Al Cu Al Cu Cu Al Cu Al Cu Al Al Cu Al Cu Cu Al Cu Al Cu Al Al Cu Al Cu Cu Al Cu Al Cu Al Al Cu Al Cu Cu Al Cu Al Cu Al Al Cu Al Cu Cu Al Cu Al Cu Al Al Cu Al Cu Cu Al Cu Al Cu Al Al Cu Al Cu Cu Al Cu Al Cu", "substrate_atoms": 96, "positions_from_the_learned_potential_A": [[-3.41, 14.19, 7.46], [-1.69, 11.85, 7.15], [-1.7, 8.02, 7.74], [-0.0, 9.59, 7.84], [-1.7, 8.19, 9.92], [-3.4, 13.41, 10.13], [-3.4, 9.74, 10.13], [-1.7, 11.2, 10.42], [-3.4, 9.78, 12.48], [-5.1, 7.46, 12.74], [-1.7, 11.25, 12.74], [-3.4, 5.15, 12.99], [-1.7, 11.31, 15.0], [-3.4, 9.0, 15.26], [-3.4, 12.78, 15.26], [-5.1, 6.69, 15.51], [-3.4, 12.84, 17.52], [-1.7, 10.53, 17.77], [-5.1, 6.75, 17.77], [-0.0, 8.22, 18.03], [-5.1, 6.81, 20.04], [-3.4, 12.06, 20.29], [-3.4, 8.28, 20.29], [-1.7, 9.75, 20.55], [-3.41, 8.34, 22.6], [-5.1, 6.08, 22.89], [-1.71, 9.79, 22.85], [-3.37, 3.76, 23.17], [-1.68, 9.83, 25.12], [-3.44, 7.72, 26.15], [-3.33, 11.28, 25.43], [-1.74, 12.77, 25.43], [-0.0, 6.62, 7.46], [1.71, 4.29, 7.15], [-5.11, 8.02, 7.74], [-3.4, 9.59, 7.84], [-5.11, 8.19, 9.92], [0.0, 5.85, 10.13], [-0.0, 2.18, 10.13], [-5.11, 11.2, 10.42], [0.0, 2.21, 12.48], [1.7, 7.46, 12.74], [-5.1, 11.25, 12.74], [-3.4, 12.72, 12.99], [-5.1, 11.31, 15.0], [0.0, 1.43, 15.26], [0.0, 5.22, 15.26], [1.7, 6.69, 15.51], [0.0, 5.28, 17.52], [-5.1, 10.53, 17.77], [1.7, 6.75, 17.77], [-3.4, 8.22, 18.03], [1.7, 6.81, 20.04], [0.0, 4.5, 20.29], [0.0, 0.72, 20.29], [-5.1, 9.75, 20.55], [-0.02, 0.79, 22.63], [1.74, 6.04, 22.93], [-5.1, 9.8, 22.89], [-3.42, 11.3, 23.17], [-5.13, 9.91, 25.13], [-6.7, 7.57, 25.48], [0.06, 3.75, 25.53], [1.83, 5.27, 25.9], [-3.41, 6.62, 7.46], [-1.69, 4.29, 7.15], [1.7, 8.02, 7.74], [-0.0, 2.03, 7.84], [1.7, 8.19, 9.92], [-3.4, 5.85, 10.13], [-0.0, 9.74, 10.13], [-1.7, 3.64, 10.42], [0.0, 9.78, 12.48], [-1.7, 7.46, 12.74], [-1.7, 3.68, 12.74], [-0.0, 5.15, 12.99], [-1.7, 3.75, 15.0], [0.0, 9.0, 15.26], [-3.4, 5.22, 15.26], [-1.7, 6.69, 15.51], [-3.4, 5.28, 17.52], [-1.7, 2.97, 17.77], [-1.7, 6.75, 17.77], [-0.0, 0.66, 18.03], [-1.7, 6.81, 20.04], [-3.4, 4.5, 20.29], [0.0, 8.28, 20.29], [-1.7, 2.19, 20.55], [0.03, 8.33, 22.63], [-1.77, 6.11, 23.04], [-1.69, 2.27, 22.87], [-0.03, 3.83, 23.26], [-1.68, 2.37, 25.32], [0.06, 7.7, 25.36], [-0.11, 11.37, 25.4], [-1.83, 5.28, 26.04], [-0.54, 11.11, 40.85], [-4.66, 6.15, 40.37], [1.52, 3.42, 40.0], [-0.77, 4.44, 39.69], [-0.48, 2.04, 39.11], [-2.65, 3.01, 38.89], [-5.17, 8.66, 39.38], [-1.46, 11.56, 38.61], [-1.14, 9.14, 38.13], [-3.47, 10.18, 37.88], [2.81, 7.39, 37.63], [-1.3, 2.42, 36.84], [-0.19, 10.99, 36.55], [-2.6, 12.06, 36.4], [-2.24, 9.63, 35.68], [-6.11, 6.81, 35.51], [-0.15, 8.7, 35.52], [1.93, 7.79, 35.4], [0.55, 1.59, 34.68], [-1.77, 2.62, 34.41], [-0.65, 11.18, 34.2], [-3.05, 10.01, 33.4], [1.47, 3.45, 33.19], [-0.87, 4.49, 32.92], [-0.55, 2.08, 32.29], [-2.73, 3.06, 32.09], [-5.26, 8.71, 32.09], [-1.47, 11.58, 31.89], [-1.14, 9.17, 31.17], [-3.52, 10.23, 31.05], [2.72, 7.51, 30.81], [-1.53, 2.53, 30.02], [-0.26, 11.08, 29.44], [-2.55, 12.06, 29.32], [-2.3, 9.68, 28.94], [-2.74, 14.38, 28.76], [-0.21, 8.8, 28.54], [1.89, 7.74, 28.59], [0.43, 1.67, 28.42], [-1.72, 2.47, 27.54], [-2.25, 7.33, 40.85], [-2.96, 9.93, 40.37], [3.23, 7.2, 40.0], [0.93, 8.22, 39.69], [1.22, 5.82, 39.11], [-0.95, 6.79, 38.89], [-3.47, 12.44, 39.38], [-3.16, 7.77, 38.61], [-2.85, 5.36, 38.13], [-5.17, 6.4, 37.88], [1.1, 3.61, 37.63], [0.4, 6.2, 36.84], [-1.9, 7.21, 36.55], [-4.3, 8.28, 36.4], [-3.94, 5.85, 35.68], [-4.4, 10.6, 35.51], [-1.85, 4.92, 35.52], [0.23, 4.01, 35.4], [2.25, 5.37, 34.68], [-0.07, 6.4, 34.41], [-2.36, 7.4, 34.2], [-4.75, 6.23, 33.4], [3.17, 7.23, 33.19], [0.82, 8.28, 32.91], [1.17, 5.86, 32.38], [-1.02, 6.83, 32.1], [-3.59, 12.51, 31.96], [-3.16, 7.78, 31.89], [-2.8, 5.35, 31.14], [-5.22, 6.41, 31.05], [0.97, 3.56, 30.78], [0.38, 6.18, 30.18], [-1.92, 7.22, 29.59], [-4.2, 8.26, 29.53], [-3.92, 5.88, 28.98], [-4.45, 10.67, 28.68], [-2.0, 5.0, 27.84], [0.09, 4.06, 28.62], [2.05, 5.41, 27.7], [-0.15, 6.48, 28.0]], "relaxed_positions_A": [[-3.41, 14.19, 7.46], [-1.69, 11.85, 7.15], [-1.7, 8.02, 7.74], [-0.0, 9.59, 7.84], [-1.7, 8.19, 9.92], [-3.4, 13.41, 10.13], [-3.4, 9.74, 10.13], [-1.7, 11.2, 10.42], [-3.4, 9.78, 12.48], [-5.1, 7.46, 12.74], [-1.7, 11.25, 12.74], [-3.4, 5.15, 12.99], [-1.7, 11.31, 15.0], [-3.4, 9.0, 15.26], [-3.4, 12.78, 15.26], [-5.1, 6.69, 15.51], [-3.4, 12.84, 17.52], [-1.7, 10.53, 17.77], [-5.1, 6.75, 17.77], [0.0, 8.22, 18.03], [-5.1, 6.81, 20.04], [-3.4, 12.06, 20.29], [-3.4, 8.28, 20.29], [-1.7, 9.75, 20.55], [-3.41, 8.35, 22.53], [-5.09, 6.07, 22.82], [-1.72, 9.78, 22.78], [-3.39, 3.71, 23.08], [-1.71, 9.82, 24.99], [-3.44, 7.7, 26.02], [-3.34, 11.25, 25.26], [-1.74, 12.68, 25.3], [-0.0, 6.62, 7.46], [1.71, 4.29, 7.15], [-5.11, 8.02, 7.74], [-3.4, 9.59, 7.84], [-5.11, 8.19, 9.92], [0.0, 5.85, 10.13], [-0.0, 2.18, 10.13], [-5.11, 11.2, 10.42], [0.0, 2.21, 12.48], [1.7, 7.46, 12.74], [-5.1, 11.25, 12.74], [-3.4, 12.72, 12.99], [-5.1, 11.31, 15.0], [0.0, 1.43, 15.26], [0.0, 5.22, 15.26], [1.7, 6.69, 15.51], [0.0, 5.28, 17.52], [-5.1, 10.53, 17.77], [1.7, 6.75, 17.77], [-3.4, 8.22, 18.03], [1.7, 6.81, 20.04], [0.0, 4.5, 20.29], [0.0, 0.72, 20.29], [-5.1, 9.75, 20.55], [-0.02, 0.8, 22.54], [1.72, 6.05, 22.87], [-5.11, 9.78, 22.82], [-3.42, 11.26, 23.08], [-5.15, 9.89, 25.01], [-6.71, 7.55, 25.4], [0.03, 3.69, 25.38], [1.83, 5.17, 25.78], [-3.41, 6.62, 7.46], [-1.69, 4.29, 7.15], [1.7, 8.02, 7.74], [-0.0, 2.03, 7.84], [1.7, 8.19, 9.92], [-3.4, 5.85, 10.13], [-0.0, 9.74, 10.13], [-1.7, 3.64, 10.42], [0.0, 9.78, 12.48], [-1.7, 7.46, 12.74], [-1.7, 3.68, 12.74], [0.0, 5.15, 12.99], [-1.7, 3.75, 15.0], [0.0, 9.0, 15.26], [-3.4, 5.22, 15.26], [-1.7, 6.69, 15.51], [-3.4, 5.28, 17.52], [-1.7, 2.97, 17.77], [-1.7, 6.75, 17.77], [0.0, 0.66, 18.03], [-1.7, 6.81, 20.04], [-3.4, 4.5, 20.29], [0.0, 8.28, 20.29], [-1.7, 2.19, 20.55], [0.01, 8.35, 22.55], [-1.77, 6.1, 22.98], [-1.69, 2.26, 22.81], [-0.02, 3.77, 23.17], [-1.69, 2.35, 25.08], [0.03, 7.69, 25.3], [-0.12, 11.31, 25.25], [-1.87, 5.18, 25.87], [-0.49, 11.07, 40.83], [-4.61, 6.11, 40.35], [1.58, 3.38, 39.98], [-0.72, 4.4, 39.66], [-0.43, 2.0, 39.08], [-2.6, 2.97, 38.86], [-5.11, 8.62, 39.35], [-1.41, 11.51, 38.59], [-1.09, 9.1, 38.11], [-3.42, 10.14, 37.85], [2.86, 7.35, 37.6], [-1.25, 2.37, 36.81], [-0.14, 10.95, 36.53], [-2.54, 12.02, 36.37], [-2.19, 9.59, 35.65], [-6.05, 6.77, 35.48], [-0.1, 8.66, 35.49], [1.99, 7.75, 35.37], [0.6, 1.55, 34.65], [-1.72, 2.58, 34.38], [-0.6, 11.14, 34.17], [-3.0, 9.97, 33.37], [1.52, 3.41, 33.16], [-0.83, 4.45, 32.88], [-0.51, 2.04, 32.25], [-2.69, 3.03, 32.1], [-5.22, 8.67, 32.02], [-1.41, 11.55, 31.85], [-1.11, 9.14, 31.12], [-3.48, 10.2, 31.0], [2.77, 7.47, 30.77], [-1.51, 2.51, 30.03], [-0.21, 11.07, 29.3], [-2.52, 12.03, 29.27], [-2.28, 9.65, 28.91], [-2.73, 14.36, 28.69], [-0.17, 8.76, 28.54], [1.91, 7.7, 28.52], [0.45, 1.65, 28.35], [-1.74, 2.5, 27.61], [-2.19, 7.29, 40.83], [-2.9, 9.89, 40.35], [3.28, 7.16, 39.98], [0.98, 8.18, 39.66], [1.27, 5.78, 39.08], [-0.89, 6.75, 38.86], [-3.41, 12.4, 39.35], [-3.11, 7.73, 38.59], [-2.79, 5.32, 38.11], [-5.12, 6.36, 37.85], [1.16, 3.56, 37.6], [0.45, 6.16, 36.81], [-1.84, 7.17, 36.53], [-4.24, 8.24, 36.37], [-3.89, 5.81, 35.65], [-4.35, 10.55, 35.48], [-1.8, 4.88, 35.49], [0.28, 3.97, 35.37], [2.31, 5.33, 34.65], [-0.02, 6.36, 34.38], [-2.3, 7.36, 34.17], [-4.7, 6.19, 33.37], [3.22, 7.19, 33.16], [0.88, 8.24, 32.87], [1.21, 5.82, 32.33], [-0.99, 6.79, 32.09], [-3.54, 12.48, 31.92], [-3.12, 7.74, 31.85], [-2.76, 5.3, 31.05], [-5.17, 6.38, 30.98], [1.02, 3.58, 30.74], [0.36, 6.19, 30.15], [-1.91, 7.19, 29.52], [-4.18, 8.23, 29.45], [-3.9, 5.86, 28.91], [-4.43, 10.65, 28.65], [-1.98, 4.99, 27.69], [0.1, 4.04, 28.55], [2.04, 5.34, 27.59], [-0.13, 6.44, 27.97]], "largest_force_eV_per_A": 0.055}, "run_times": ["structure search with the learned potential PET-MAD and D3 (176 atoms): 338 s on 16 vCPUs (Intel Xeon).", "r²SCAN+rVV10 potentials and edges of a bulk crystal in our DFT code (4 atoms): 5 s on 16 vCPUs (AMD EPYC).", "HSE06 band edges of a bulk crystal in our DFT code (4 atoms): 40 s on 16 vCPUs (AMD EPYC).", "r²SCAN+rVV10 relaxation of a slab in our DFT code, 2 runs (176 atoms): 2,310 to 4,028 s each on 16 vCPUs (AMD EPYC, Intel Xeon).", "r²SCAN+rVV10 single point of a slab in our DFT code (176 atoms): 7,276 s on 16 vCPUs (Intel Xeon).", "r²SCAN+rVV10 relaxation of a slab in our DFT code, 6 runs (80 to 176 atoms): 80 to 2,054 s each on 16 vCPUs (AMD EPYC, Intel Xeon).", "r²SCAN+rVV10 single point of a slab in our DFT code, 6 runs (80 to 176 atoms): 84 to 1,117 s each on 16 vCPUs (Intel Xeon)."]}